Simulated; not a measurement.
{"formula": "Pd3Sb2S2", "space_group": "I2_13", "property": "plasma frequency and Fermi velocity", "method": {"name": "r²SCAN", "program": "The DFT code and BoltzTraP2 26.3.1", "known_error": "In our tests on 28 metals, its plasma frequencies missed the measured ones by 13% in the median and were mostly too high, most of all in the magnets Fe and FeSn, at 1.7 and 2.6 times the measured."}, "notes": ["BoltzTraP2 interpolated the bands from 119 irreducible k-points. The sums over the Fermi surface are at 300 K, without spin–orbit coupling. The plasma frequency is Drude's, unscreened. All electrons are taken to have one mean free path λ, which isn't calculated. Correlations that make electrons heavier are left out."], "values": {"plasma_frequency_eV": 3.3, "rms_fermi_velocity_1e5_m_per_s": 5.97, "resistivity_times_mean_free_path_1e-16_ohm_m2": 29.1}, "structure": {"cell": {"a": 8.246}, "sites": [["Pd", "12b", 0.2899, 0, 0.25], ["Sb", "8a", 0.0116, 0.0116, 0.0116], ["S", "8a", 0.2819, 0.2819, 0.2819]], "relaxed_in": "r²SCAN", "starting_structure": "a guess, made by putting other elements into another crystal's structure, and relaxing or resizing it with learned potentials"}, "ground_state": {"method": "r²SCAN", "program": "dft", "energy_above_hull_meV_per_atom": 89, "magnetic_order": "none"}, "notes_on_the_results": {"notes": ["On their own k-mesh, these sums have 0.23 states per eV and atom at the Fermi level."]}, "run_times": {"this_property": ["r²SCAN single point with band energies (14 atoms, 6×6×6 k-mesh, bands at 23 k-points): 23 s on 4 vCPUs (Intel Xeon).", "r²SCAN single point with band energies, 4 runs (14 atoms, 6×6×6 k-mesh): from 11 s (bands at 45 k-points) to 44 s (bands at 320 k-points) on 16 vCPUs (AMD EPYC), summing to 1.9 min.", "BoltzTraP2, band interpolation and Boltzmann transport, 3 runs (14 atoms, 4 bands): from 5 s (23 irreducible k-points) to 5 s (119 irreducible k-points) on 4 vCPUs (AMD EPYC), summing to 15 s.", "Together these used 32 vCPU-minutes."]}}